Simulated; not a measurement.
{"formula": "Fr3IrF6", "space_group": "C2/m", "property": "Bader charges", "method": {"name": "r²SCAN, with Bader's analysis of the density", "program": "our DFT code", "known_error": "In our tests on over 100 crystals, our DFT code's and VASP's mean charges of an element differed by 0.01 e in the median, and by about 0.3 e at most, in perchlorates, where our DFT code's match a calculation with all the electrons."}, "notes": ["A Bader charge is not an oxidation state: in a salt it's usually smaller, and in an alloy it also counts how the atoms share the space.", "Our own script averages the atoms' charges, and gives any maximum of the density on a bond between two like atoms of a non-metal or metalloid to those atoms.", "The values leave out spin–orbit coupling.", "The remaining notes are on the crystal's structure and ground state.", "Nearly all the compounds of Fr from which the hull is built are copies of like elements' compounds, so a missing competing phase is likelier than usual.", "In our tests on compounds of Rh, Ir, Pd, Pt or Au with oxygen or a halogen, the gap in r²SCAN was typically 30 to 50% narrower than HSE06's, which may itself be too wide.", "With spin–orbit coupling a gap in r²SCAN is usually too narrow, so it needn't be nearer the real one than the gap without."], "caution": "The crystal's structure or ground state is in some doubt; see the notes after the results.", "values": {"mean_charges_e": {"Fr": 0.94, "Ir": 1.7, "F": -0.75}, "mean_basin_volumes_Å3": {"Fr": 39.5, "Ir": 14.0, "F": 15.9}}, "structure": {"cell": {"a": 11.642, "b": 6.651, "c": 7.079, "beta": 123.76}, "sites": [["Fr", "2a", 0, 0, 0], ["Fr", "4i", 0.2395, 0, 0.7335], ["Ir", "2d", 0, 0.5, 0.5], ["F", "4i", 0.2998, 0, 0.2348], ["F", "8j", 0.0387, 0.2863, 0.3394]], "relaxed_in": "r²SCAN", "starting_structure": "a guess, made by putting other elements into another crystal's structure, with its cell estimated from like compounds, by learned potentials and a fit to DFT's volumes"}, "ground_state": {"method": "r²SCAN", "program": "our DFT code", "energy_above_hull_meV_per_atom": 11, "magnetic_order": "none"}, "notes_on_the_results": {"notes": ["The remaining notes are on the crystal's structure and ground state.", "Started from a learned potential's guess instead, DFT relaxes the crystal into another form, with space group R-3m and 23.65 Å³ per atom, which is 3 meV per atom lower."]}, "run_times": {"this_property": ["Our DFT code, r²SCAN single point with Bader charges (10 atoms, 180 k-points): 23 s on 4 vCPUs (Intel Xeon)."]}}